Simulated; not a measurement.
{"series": "Reactions of Sc(Me-amd)Cp2 in the gas: exchange at Sc–Cp", "what_changes": "the other molecule", "about": "These values are gathered from the members' own records, and the series may have further members that aren't given here. A pair of members is compared in the methods that have both. The methods disagree on it if two put it in opposite orders, each by more than any stated margin, and it's otherwise too close to tell if one is within that margin. Signs are counted likewise. A percentage is null where the mean size is within the margin. Agreement between methods doesn't show that they're right.", "quantities": [{"quantity": "the reaction's enthalpy at 298 K, in kJ/mol", "methods_and_checks": ["Single points in def2-TZVPD in PySCF, on ωB97X-D3(BJ) structures (or in a few cases ωB97X-V's) that the learned potential OrbMol-v2 proposed, with harmonic thermal terms. Each is one reaction of free molecules in the gas, which was listed by rule, and the pair may react faster in another way. Against measurements on small molecules, ωB97M-V missed three of our five marks. Its reaction enthalpies are off by 7 kJ/mol on average (8%) in 27 cases with no transition metal, which passed, and by 20 (24%) in 14 with one, which missed. Its 16 rates of abstraction are off threefold on average, which passed. Its 12 other rates are off twentyfold, and their changes between like cases by 106%, which missed. The worst are its only two of transition metals: Ti(NMe2)4 with NH3 is ten million times too slow, for no known reason, and Fe(CO)4 with H2, which changes spin, 20,000 times too fast. Its 20 activation energies are off by 7 kJ/mol (42%), which missed. In that order CCSD(T), which lacks that Ti case, is off by 6%, 16%, elevenfold, eightfold and 21%. Four more cases have no calculated rate. Nearly all the rates are of silanes and germanes, and none is of Mo, W, Ru, Rh or Ir, nor of an exchange between centres, a silylation, an addition to an oxo or a transfer of O."], "members": [{"member": "Sc(Me-amd)Cp2 + Al(CH3)3 → Sc(Me-amd)(CH3)Cp + Al(CH3)2Cp (Me-amd is N,N'-dimethylacetamidinate, C4H9N2) (Cp is cyclopentadienyl, C5H5)", "note": "Its own record has doubts.", "ωB97M-V": 125.1, "PW6B95-D3(BJ)": 125.1, "PBE0-D3(BJ)": 122.1, "r²SCAN-D4": 125.0}, {"member": "Sc(Me-amd)Cp2 + AlCl3 → Sc(Me-amd)CpCl + AlCpCl2 (Me-amd is N,N'-dimethylacetamidinate, C4H9N2) (Cp is cyclopentadienyl, C5H5)", "note": "Its own record has doubts.", "ωB97M-V": 23.0, "PW6B95-D3(BJ)": 18.2, "PBE0-D3(BJ)": 14.2, "r²SCAN-D4": 21.0}, {"member": "Sc(Me-amd)Cp2 + AlH3 → ScH(Me-amd)Cp + AlH2Cp (Me-amd is N,N'-dimethylacetamidinate, C4H9N2) (Cp is cyclopentadienyl, C5H5)", "note": "Its own record has doubts.", "ωB97M-V": 109.5, "PW6B95-D3(BJ)": 109.6, "PBE0-D3(BJ)": 105.8, "r²SCAN-D4": 109.9}, {"member": "Sc(Me-amd)Cp2 + CH3OH → Sc(Me-amd)(CH3O)Cp + CpH (Me-amd is N,N'-dimethylacetamidinate, C4H9N2) (Cp is cyclopentadienyl, C5H5)", "ωB97M-V": 21.3, "PW6B95-D3(BJ)": 27.7, "PBE0-D3(BJ)": 21.9, "r²SCAN-D4": 16.8}, {"member": "Sc(Me-amd)Cp2 + HCOOH → Sc(Me-amd)(HCOO)Cp + CpH (Me-amd is N,N'-dimethylacetamidinate, C4H9N2) (Cp is cyclopentadienyl, C5H5)", "ωB97M-V": -39.8, "PW6B95-D3(BJ)": -29.8, "PBE0-D3(BJ)": -34.3, "r²SCAN-D4": -40.6}, {"member": "Sc(Me-amd)Cp2 + HCl → Sc(Me-amd)CpCl + CpH (Me-amd is N,N'-dimethylacetamidinate, C4H9N2) (Cp is cyclopentadienyl, C5H5)", "note": "Its own record has doubts.", "ωB97M-V": -28.1, "PW6B95-D3(BJ)": -22.5, "PBE0-D3(BJ)": -30.6, "r²SCAN-D4": -30.1}, {"member": "Sc(Me-amd)Cp2 + HI → Sc(Me-amd)CpI + CpH (Me-amd is N,N'-dimethylacetamidinate, C4H9N2) (Cp is cyclopentadienyl, C5H5)", "ωB97M-V": -23.6, "PW6B95-D3(BJ)": -18.9, "PBE0-D3(BJ)": -29.6, "r²SCAN-D4": -24.4}, {"member": "Sc(Me-amd)Cp2 + N2H4 → Sc(Me-amd)(NH2NH)Cp + CpH (Me-amd is N,N'-dimethylacetamidinate, C4H9N2) (Cp is cyclopentadienyl, C5H5)", "ωB97M-V": 62.8, "PW6B95-D3(BJ)": 70.3, "PBE0-D3(BJ)": 64.1, "r²SCAN-D4": 58.6}, {"member": "Sc(Me-amd)Cp2 + SiH4 → Sc(Me-amd)(SiH3)Cp + CpH (Me-amd is N,N'-dimethylacetamidinate, C4H9N2) (Cp is cyclopentadienyl, C5H5)", "ωB97M-V": 185.6, "PW6B95-D3(BJ)": 189.0, "PBE0-D3(BJ)": 172.6, "r²SCAN-D4": 186.0}], "agreement": {"margin": 4.0, "all methods": {"on_each_member's_sign": {"agree": 9, "disagree": 0}, "on_each_pair's_order": {"agree": 33, "disagree": 1, "too_close_to_tell": 2}}, "PW6B95-D3(BJ) against ωB97M-V": {"on_each_member's_sign": {"agree": 9, "disagree": 0}, "on_each_pair's_order": {"agree": 34, "disagree": 0, "too_close_to_tell": 2}, "mean_difference": 3.66, "mean_absolute_difference_as_percent_of_the_mean_size": 6.9, "mean_absolute_difference_in_changes_between_members_as_percent_of_their_mean_size": 5.8}, "PBE0-D3(BJ) against ωB97M-V": {"on_each_member's_sign": {"agree": 9, "disagree": 0}, "on_each_pair's_order": {"agree": 33, "disagree": 0, "too_close_to_tell": 3}, "mean_difference": -3.29, "mean_absolute_difference_as_percent_of_the_mean_size": 7.2, "mean_absolute_difference_in_changes_between_members_as_percent_of_their_mean_size": 7.1}, "r²SCAN-D4 against ωB97M-V": {"on_each_member's_sign": {"agree": 9, "disagree": 0}, "on_each_pair's_order": {"agree": 35, "disagree": 0, "too_close_to_tell": 1}, "mean_difference": -1.51, "mean_absolute_difference_as_percent_of_the_mean_size": 2.5, "mean_absolute_difference_in_changes_between_members_as_percent_of_their_mean_size": 2.3}}}, {"quantity": "the enthalpy of the fastest path's highest saddle over the free reactants at 298 K, in kJ/mol", "methods_and_checks": ["Single points in def2-TZVPD in PySCF, on ωB97X-D3(BJ) structures (or in a few cases ωB97X-V's) that the learned potential OrbMol-v2 proposed, with harmonic thermal terms. Each is one reaction of free molecules in the gas, which was listed by rule, and the pair may react faster in another way. Against measurements on small molecules, ωB97M-V missed three of our five marks. Its reaction enthalpies are off by 7 kJ/mol on average (8%) in 27 cases with no transition metal, which passed, and by 20 (24%) in 14 with one, which missed. Its 16 rates of abstraction are off threefold on average, which passed. Its 12 other rates are off twentyfold, and their changes between like cases by 106%, which missed. The worst are its only two of transition metals: Ti(NMe2)4 with NH3 is ten million times too slow, for no known reason, and Fe(CO)4 with H2, which changes spin, 20,000 times too fast. Its 20 activation energies are off by 7 kJ/mol (42%), which missed. In that order CCSD(T), which lacks that Ti case, is off by 6%, 16%, elevenfold, eightfold and 21%. Four more cases have no calculated rate. Nearly all the rates are of silanes and germanes, and none is of Mo, W, Ru, Rh or Ir, nor of an exchange between centres, a silylation, an addition to an oxo or a transfer of O."], "members": [{"member": "Sc(Me-amd)Cp2 + Al(CH3)3 → Sc(Me-amd)(CH3)Cp + Al(CH3)2Cp (Me-amd is N,N'-dimethylacetamidinate, C4H9N2) (Cp is cyclopentadienyl, C5H5)", "note": "Its own record has doubts.", "ωB97M-V": 18.5, "PW6B95-D3(BJ)": 11.7, "PBE0-D3(BJ)": 16.3, "r²SCAN-D4": 13.0}, {"member": "Sc(Me-amd)Cp2 + CH3OH → Sc(Me-amd)(CH3O)Cp + CpH (Me-amd is N,N'-dimethylacetamidinate, C4H9N2) (Cp is cyclopentadienyl, C5H5)", "ωB97M-V": 41.5, "PW6B95-D3(BJ)": 50.0, "PBE0-D3(BJ)": 35.0, "r²SCAN-D4": 23.8}, {"member": "Sc(Me-amd)Cp2 + HCOOH → Sc(Me-amd)(HCOO)Cp + CpH (Me-amd is N,N'-dimethylacetamidinate, C4H9N2) (Cp is cyclopentadienyl, C5H5)", "ωB97M-V": 23.9, "PW6B95-D3(BJ)": 28.8, "PBE0-D3(BJ)": 12.0, "r²SCAN-D4": -0.9}, {"member": "Sc(Me-amd)Cp2 + HCl → Sc(Me-amd)CpCl + CpH (Me-amd is N,N'-dimethylacetamidinate, C4H9N2) (Cp is cyclopentadienyl, C5H5)", "note": "Its own record has doubts.", "ωB97M-V": 39.2, "PW6B95-D3(BJ)": 28.9, "PBE0-D3(BJ)": 21.9, "r²SCAN-D4": 11.3}, {"member": "Sc(Me-amd)Cp2 + HI → Sc(Me-amd)CpI + CpH (Me-amd is N,N'-dimethylacetamidinate, C4H9N2) (Cp is cyclopentadienyl, C5H5)", "ωB97M-V": 42.6, "PW6B95-D3(BJ)": 25.4, "PBE0-D3(BJ)": 18.0, "r²SCAN-D4": 14.1}, {"member": "Sc(Me-amd)Cp2 + N2H4 → Sc(Me-amd)(NH2NH)Cp + CpH (Me-amd is N,N'-dimethylacetamidinate, C4H9N2) (Cp is cyclopentadienyl, C5H5)", "ωB97M-V": 92.1, "PW6B95-D3(BJ)": 93.3, "PBE0-D3(BJ)": 81.9, "r²SCAN-D4": 69.2}, {"member": "Sc(Me-amd)Cp2 + SiH4 → Sc(Me-amd)(SiH3)Cp + CpH (Me-amd is N,N'-dimethylacetamidinate, C4H9N2) (Cp is cyclopentadienyl, C5H5)", "ωB97M-V": 186.9, "PW6B95-D3(BJ)": 168.5, "PBE0-D3(BJ)": 157.4, "r²SCAN-D4": 155.9}], "agreement": {"margin": 4.0, "all methods": {"on_each_member's_sign": {"agree": 6, "disagree": 0, "too_close_to_tell": 1}, "on_each_pair's_order": {"agree": 13, "disagree": 1, "too_close_to_tell": 7}}, "PW6B95-D3(BJ) against ωB97M-V": {"on_each_member's_sign": {"agree": 7, "disagree": 0}, "on_each_pair's_order": {"agree": 16, "disagree": 0, "too_close_to_tell": 5}, "mean_difference": -5.44, "mean_absolute_difference_as_percent_of_the_mean_size": 15.1, "mean_absolute_difference_in_changes_between_members_as_percent_of_their_mean_size": 21.1}, "PBE0-D3(BJ) against ωB97M-V": {"on_each_member's_sign": {"agree": 7, "disagree": 0}, "on_each_pair's_order": {"agree": 16, "disagree": 1, "too_close_to_tell": 4}, "mean_difference": -14.6, "mean_absolute_difference_as_percent_of_the_mean_size": 23.0, "mean_absolute_difference_in_changes_between_members_as_percent_of_their_mean_size": 19.4}, "r²SCAN-D4 against ωB97M-V": {"on_each_member's_sign": {"agree": 6, "disagree": 0, "too_close_to_tell": 1}, "on_each_pair's_order": {"agree": 15, "disagree": 1, "too_close_to_tell": 5}, "mean_difference": -22.6, "mean_absolute_difference_as_percent_of_the_mean_size": 35.6, "mean_absolute_difference_in_changes_between_members_as_percent_of_their_mean_size": 16.0}}}]}